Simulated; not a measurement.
{"material": "R3m MoS₂(0001) on P-31m SrSb₂O₆(11-20)", "family": "junctions of semiconductors and insulators", "design": {"substrate": "SrSb2O6", "film": "MoS2 R3m", "fit": 1}, "method": "One abrupt interface between two stoichiometric slabs in vacuum, at 0 K, with the film strained to the substrate. Indices are on the axes of each space group's standard setting. Each crystal was relaxed beforehand in r²SCAN+rVV10 in VASP. The learned potential PET-MAD ranked its faces and endings, and with D3 chose the arrangement, and but for magnetic metals and some other magnets set the film's thinning and inner displacements and each slab's far face, which DFT holds as they are. r²SCAN+rVV10 in our DFT code (PAW, 480 eV, dipole correction) relaxed up to 6 Å on each side of the interface, and the same atoms of each slab alone, for up to three pairs of endings. The values are those of the pair with the highest work of separation less the cost of its two cuts, which is the potential's less what the bare slabs gain in DFT. Band edges are those of the unstrained bulk crystals in HSE06, plus any spin–orbit shift from r²SCAN in VASP, lined up by the atoms' potentials in each slab's middle, and followed to the interface along any field there.", "check_against_measurements": {"summary": "The valence offsets were compared with published measurements on 103 pairs, whatever face was measured, and the conduction offsets on 40, many of them derived from measured gaps. They were 0.91 and 0.93 eV off (root mean square). Half of the valence offsets were within 0.38 eV, but 19 missed by over 1 eV, and the worst by 3.9 eV. Sorted afterwards, those with a face that is said to be made neutral by a partly filled plane, or with a warning of a field, did no better than predicting no change, and those with a gap of over 6 eV were about 1.2 eV off. The work and the dipole are unchecked. About a fifth of the library was added after this comparison: most of its magnets, ordered alloys and semimetals, every crystal of over 24 atoms, and those with Pr, Nd or a noble gas.", "properties": {"valence offset": {"bar": "missed, with a mean error in a change of 0.92 eV, against a bar of 0.35 and 1.76 for predicting no change", "least_change_taken_as_resolved": "0.95 eV"}, "conduction offset": {"bar": "missed, with a mean error in a change of 0.70 eV, against a bar of 0.35 and 1.42 for predicting no change", "least_change_taken_as_resolved": "0.95 eV"}}}, "known_limit": "Our DFT code often warns that a k-mesh, which is shifted off Γ, lacks the crystal's symmetry. For 107 bulk crystals with that warning, the HSE06 gaps were within 0.1 eV of VASP's. Its effect on the slabs is untested.", "warnings": ["Nothing tests how far the two crystals would react in time, or whether this interface could be grown. Other faces, endings or oxygen contents can give very different values."], "substrate": {"formula": "SrSb2O6", "space_group": "P-31m", "lattice_lengths_A": [5.286, 5.286, 5.347], "face": "(11-20)", "cells_in_the_ending": 1, "outer_planes_before_relaxing": "O₂, O at 0.3 Å, SrSb₂ at 1.0 Å, O at 1.6 Å", "on_the_relaxed_bare_face": "each element's outermost atom lies at a depth of 0.0 Å for O, 1.0 Å for Sr and 1.1 Å for Sb", "hse06_gap_eV": 4.86, "r2scan_rvv10_gap_without_spin_orbit_coupling_eV": 3.7, "spin_orbit_coupling_included": true, "bare_ionisation_energy_eV": 8.85, "bare_electron_affinity_eV": 3.99}, "film": {"formula": "MoS2", "space_group": "R3m", "lattice_lengths_A": [3.178, 3.178, 18.608], "face": "(0001)", "cells_in_the_ending": 1, "outer_planes_before_relaxing": "S, Mo at 1.6 Å", "on_the_relaxed_bare_face": "each element's outermost atom lies at a depth of 0.0 Å for S and 1.6 Å for Mo", "note": "The lattice lengths are the unstrained crystal's, and the bare levels the strained film's.", "hse06_gap_eV": 1.41, "r2scan_rvv10_gap_without_spin_orbit_coupling_eV": 1.02, "spin_orbit_coupling_included": true, "bare_ionisation_energy_eV": 5.56, "bare_electron_affinity_eV": 4.15}, "fit": "6 cells of MoS₂(0001) on 1 of SrSb₂O₆(11-20), with [10-10] along [0001], in 49.0 Å² and 135 atoms; the film is strained by −2.8% and −4.0% in the plane and +2.0% along its normal", "values": {"valence_offset_eV": 3.23, "conduction_offset_eV": -0.22, "work_of_separation_J_per_m2": 0.33, "shortest_distance_across_A": 2.99, "interface_dipole_eV": -0.05, "alignment": "straddling (type I), with the lower conduction edge in MoS₂ and the higher valence edge in MoS₂"}, "standard_errors": {}, "definitions": {"valence_offset_eV": "The film's valence edge less the substrate's.", "conduction_offset_eV": "The film's conduction edge less the substrate's.", "work_of_separation_J_per_m2": "The energy to part the interface into two relaxed slabs, with the film still strained.", "shortest_distance_across_A": "The shortest distance between an atom of the substrate and one of the film.", "interface_dipole_eV": "How far joining raises the film's levels against the substrate's, from where a common vacuum level puts them."}, "search": ["the learned potential PET-MAD, with D3's dispersion, relaxed 32 placings, and has a work of separation of 0.37 J/m² for this one", "SrSb₂O₆ ends, before relaxing and in one cell of its face, in O₂, O at 0.3 Å, SrSb₂ at 1.0 Å, O at 1.6 Å", "MoS₂ ends, before relaxing and in one cell of its face, in S, Mo at 1.6 Å"], "other_endings": [], "bonding": "shortest distance across 2.99 Å (S–O, the film's atom first); contacts within 1.17 times their covalent radii and 0.7 Å of both atoms' shortest: S–Sr 2.0 per nm² at 3.49 Å", "structure": {"cell_A": [[5.347, 0.0, 0.0], [0.0, 9.156, 0.0], [0.0, 0.0, 56.0]], "symbols": "O O O Sr Sb Sb O O O O O O Sr Sb Sb O O O O O O Sr Sb Sb O O O O O O Sr Sb Sb O O O O O O Sr Sb Sb O O O O O O Sr Sb Sb O O O O O O Sr Sb Sb O O O S Mo S S Mo S S Mo S S Mo S S Mo S S Mo S S Mo S S Mo S S Mo S S Mo S S Mo S S Mo S S Mo S S Mo S S Mo S S Mo S S Mo S S Mo S S Mo S S Mo S S Mo S S Mo S S Mo S S Mo S", "substrate_atoms": 63, "positions_from_the_learned_potential_A": [[1.59, 1.7, 6.87], [1.59, 7.45, 6.87], [1.15, 4.58, 7.45], [0.12, 9.15, 7.89], [2.3, 6.11, 7.93], [2.3, 3.04, 7.94], [3.58, 4.58, 8.2], [3.7, 7.31, 8.86], [3.7, 1.84, 8.86], [1.46, 6.31, 9.69], [1.46, 2.85, 9.7], [1.57, 9.15, 9.9], [5.22, 4.58, 10.46], [2.68, 1.53, 10.56], [2.68, 7.62, 10.56], [3.81, 9.15, 11.16], [3.79, 2.85, 11.56], [3.79, 6.3, 11.56], [1.57, 1.73, 12.21], [1.57, 7.43, 12.21], [1.57, 4.58, 12.56], [0.0, 9.16, 13.21], [2.67, 6.1, 13.21], [2.67, 3.05, 13.21], [3.78, 4.58, 13.86], [3.78, 7.43, 14.21], [3.78, 1.73, 14.21], [1.57, 6.3, 14.86], [1.57, 2.85, 14.86], [1.57, 9.16, 15.2], [0.0, 4.58, 15.85], [2.67, 1.53, 15.85], [2.67, 7.63, 15.85], [3.78, 9.16, 16.5], [3.78, 2.85, 16.85], [3.78, 6.3, 16.85], [1.57, 1.73, 17.5], [1.57, 7.43, 17.5], [1.57, 4.58, 17.85], [0.0, 9.16, 18.5], [2.67, 6.1, 18.5], [2.67, 3.05, 18.5], [3.78, 4.58, 19.15], [3.72, 7.49, 19.49], [3.71, 1.67, 19.49], [1.54, 6.3, 20.15], [1.55, 2.86, 20.15], [1.46, 0.0, 20.6], [0.11, 4.58, 21.22], [2.63, 1.53, 21.15], [2.63, 7.63, 21.15], [3.73, 0.0, 21.82], [3.84, 2.86, 22.0], [3.84, 6.29, 22.0], [1.61, 1.85, 22.86], [1.61, 7.31, 22.86], [1.73, 4.58, 23.48], [5.27, 0.0, 23.78], [3.0, 6.12, 23.76], [3.0, 3.04, 23.76], [4.13, 4.58, 24.32], [3.78, 7.47, 24.77], [3.77, 1.69, 24.77], [1.97, 7.62, 49.13], [0.19, 7.62, 47.54], [1.97, 7.63, 45.95], [2.87, 6.1, 42.92], [1.09, 6.1, 41.33], [2.87, 6.1, 39.74], [1.08, 6.1, 36.59], [1.98, 7.62, 35.0], [1.09, 6.1, 33.42], [2.0, 7.63, 30.39], [0.21, 7.62, 28.81], [1.98, 7.62, 27.22], [1.97, 1.52, 49.13], [0.19, 1.52, 47.54], [1.97, 1.52, 45.95], [2.87, 9.15, 42.92], [1.09, 9.15, 41.33], [2.87, 9.15, 39.74], [1.08, 9.15, 36.59], [1.98, 1.52, 35.0], [1.09, 9.15, 33.42], [2.0, 1.52, 30.39], [0.21, 1.52, 28.81], [1.98, 1.52, 27.22], [4.64, 9.15, 49.13], [2.86, 9.15, 47.54], [4.64, 9.15, 45.95], [0.19, 7.62, 42.92], [3.76, 7.62, 41.33], [0.19, 7.62, 39.74], [3.76, 7.62, 36.59], [4.65, 9.15, 35.0], [3.76, 7.62, 33.42], [4.66, 9.15, 30.39], [2.88, 9.15, 28.8], [4.68, 9.15, 27.22], [1.97, 4.57, 49.13], [0.19, 4.57, 47.54], [1.97, 4.57, 45.95], [2.87, 3.04, 42.92], [1.09, 3.04, 41.33], [2.87, 3.05, 39.74], [1.08, 3.04, 36.59], [1.98, 4.57, 35.0], [1.09, 3.05, 33.42], [2.01, 4.57, 30.4], [0.22, 4.57, 28.82], [1.99, 4.57, 27.21], [4.64, 3.05, 49.13], [2.86, 3.04, 47.54], [4.64, 3.05, 45.95], [0.19, 1.52, 42.92], [3.76, 1.52, 41.33], [0.19, 1.52, 39.74], [3.76, 1.52, 36.59], [4.65, 3.04, 35.0], [3.76, 1.52, 33.42], [4.66, 3.04, 30.4], [2.89, 3.04, 28.8], [4.68, 3.06, 27.23], [4.64, 6.1, 49.13], [2.86, 6.1, 47.54], [4.64, 6.1, 45.95], [0.19, 4.57, 42.92], [3.76, 4.57, 41.33], [0.19, 4.57, 39.74], [3.76, 4.57, 36.59], [4.65, 6.1, 35.0], [3.76, 4.57, 33.42], [4.67, 6.1, 30.4], [2.89, 6.09, 28.8], [4.68, 6.09, 27.23]], "relaxed_positions_A": [[1.59, 1.7, 6.87], [1.59, 7.45, 6.87], [1.15, 4.58, 7.45], [0.12, 9.15, 7.89], [2.3, 6.11, 7.93], [2.3, 3.04, 7.94], [3.58, 4.58, 8.2], [3.7, 7.31, 8.86], [3.7, 1.84, 8.86], [1.46, 6.31, 9.69], [1.46, 2.85, 9.7], [1.57, 9.15, 9.9], [5.22, 4.58, 10.46], [2.68, 1.53, 10.56], [2.68, 7.62, 10.56], [3.81, 9.15, 11.16], [3.79, 2.85, 11.56], [3.79, 6.3, 11.56], [1.57, 1.73, 12.21], [1.57, 7.43, 12.21], [1.57, 4.58, 12.56], [0.0, 9.16, 13.21], [2.67, 6.1, 13.21], [2.67, 3.05, 13.21], [3.78, 4.58, 13.86], [3.78, 7.43, 14.21], [3.78, 1.73, 14.21], [1.57, 6.3, 14.86], [1.57, 2.85, 14.86], [1.57, 9.16, 15.2], [0.0, 4.58, 15.85], [2.67, 1.53, 15.85], [2.67, 7.63, 15.85], [3.78, 9.16, 16.5], [3.78, 2.85, 16.85], [3.78, 6.3, 16.85], [1.57, 1.73, 17.5], [1.57, 7.43, 17.5], [1.57, 4.58, 17.85], [0.0, 9.16, 18.5], [2.67, 6.1, 18.5], [2.67, 3.05, 18.5], [3.78, 4.58, 19.15], [3.71, 7.5, 19.47], [3.71, 1.66, 19.47], [1.54, 6.3, 20.13], [1.54, 2.85, 20.13], [1.47, -0.0, 20.59], [0.13, 4.58, 21.26], [2.63, 1.53, 21.14], [2.63, 7.63, 21.14], [3.73, 0.0, 21.81], [3.85, 2.85, 21.97], [3.85, 6.3, 21.97], [1.61, 1.87, 22.83], [1.62, 7.29, 22.83], [1.74, 4.58, 23.5], [5.28, -0.0, 23.79], [3.02, 6.11, 23.74], [3.02, 3.05, 23.74], [4.19, 4.58, 24.18], [3.77, 7.46, 24.75], [3.76, 1.69, 24.75], [1.97, 7.62, 49.27], [0.19, 7.62, 47.68], [1.97, 7.63, 46.09], [2.87, 6.1, 43.06], [1.09, 6.1, 41.47], [2.87, 6.1, 39.88], [1.09, 6.1, 36.73], [1.98, 7.62, 35.15], [1.09, 6.1, 33.56], [2.0, 7.63, 30.4], [0.22, 7.62, 28.83], [1.98, 7.62, 27.23], [1.97, 1.52, 49.27], [0.19, 1.52, 47.68], [1.97, 1.52, 46.09], [2.87, 9.15, 43.06], [1.09, 9.15, 41.47], [2.87, 9.15, 39.88], [1.09, 9.15, 36.73], [1.98, 1.52, 35.15], [1.09, 9.15, 33.56], [2.0, 1.52, 30.4], [0.22, 1.52, 28.83], [1.98, 1.52, 27.23], [4.65, 9.15, 49.27], [2.87, 9.15, 47.68], [4.65, 9.15, 46.09], [0.2, 7.62, 43.06], [3.77, 7.62, 41.47], [0.2, 7.62, 39.88], [3.76, 7.62, 36.73], [4.66, 9.15, 35.15], [3.76, 7.62, 33.56], [4.66, 9.15, 30.41], [2.89, 9.15, 28.8], [4.68, 9.15, 27.23], [1.97, 4.57, 49.27], [0.19, 4.57, 47.68], [1.97, 4.57, 46.09], [2.87, 3.05, 43.06], [1.09, 3.04, 41.47], [2.87, 3.05, 39.88], [1.09, 3.05, 36.73], [1.98, 4.57, 35.15], [1.09, 3.05, 33.56], [2.01, 4.57, 30.41], [0.22, 4.57, 28.84], [2.0, 4.57, 27.22], [4.65, 3.05, 49.27], [2.87, 3.05, 47.68], [4.65, 3.05, 46.09], [0.2, 1.52, 43.06], [3.77, 1.52, 41.47], [0.2, 1.52, 39.88], [3.76, 1.52, 36.73], [4.66, 3.04, 35.15], [3.76, 1.52, 33.56], [4.67, 3.04, 30.42], [2.9, 3.04, 28.81], [4.69, 3.06, 27.24], [4.65, 6.1, 49.27], [2.87, 6.1, 47.68], [4.65, 6.1, 46.09], [0.2, 4.57, 43.06], [3.77, 4.57, 41.47], [0.2, 4.57, 39.88], [3.76, 4.57, 36.73], [4.66, 6.1, 35.15], [3.76, 4.57, 33.56], [4.67, 6.1, 30.42], [2.9, 6.1, 28.81], [4.69, 6.09, 27.24]], "largest_force_eV_per_A": 0.051}, "run_times": ["structure search with the learned potential PET-MAD and D3 (135 atoms): 352 s on 16 vCPUs (Intel Xeon).", "r²SCAN+rVV10 potentials and edges of a bulk crystal in our DFT code, 2 runs (3 to 9 atoms): 5 to 9 s each on 16 vCPUs (AMD EPYC).", "HSE06 band edges of a bulk crystal in our DFT code, 2 runs (3 to 9 atoms): 9 to 17 s each on 16 vCPUs (AMD EPYC).", "r²SCAN+rVV10 relaxation of a slab in our DFT code, 3 runs (63 to 135 atoms): 36 to 360 s each on 16 vCPUs (AMD EPYC, Intel Xeon).", "r²SCAN+rVV10 single point of a slab in our DFT code, 3 runs (63 to 135 atoms): 19 to 178 s each on 16 vCPUs (AMD EPYC, Intel Xeon)."]}